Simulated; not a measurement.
{"series": "added HX (3.3 per nm², or 4/9 for each (1×1) cell of the unreconstructed face), on bare hexagonal La₂O₃(0001)", "what_changes": "the halogen X", "about": "These values are gathered from the members' own records, and the series may have further members that aren't given here. A pair of members is compared in the methods that have both. The methods disagree on it if two put it in opposite orders, each by more than any stated margin, and it's otherwise too close to tell if one is within that margin. Signs are counted likewise. A percentage is null where the mean size is within the margin. Agreement between methods doesn't show that they're right.", "quantities": [{"quantity": "the mean energy of HX(g) → HX(surface, split or whole), in eV", "methods_and_checks": ["r²SCAN+rVV10, on the lowest structures that a search on learned potentials and DFT's relaxations found. A mean or a change counts from the starting surface. RPBE, rev-vdW-DF2 and HSE06 are single points on the r²SCAN+rVV10 structures and lattice, and of those only rev-vdW-DF2 has dispersion. The cell keeps the untreated lattice, so a modified layer can be strained. Energies have no zero-point, thermal or spin–orbit terms, and none is a barrier. These values haven't been checked against measurements."], "members": [{"member": "F", "note": "Back bonds broken in the cell: 21. Added atoms that lie beneath a neighbour, other than H on N, O or a halogen: 3. Atoms other than H, N, O, S and halogens that lie over 1.2 Å from the starting places that they best match: 9 La (up to 2.6 Å). With so many moved, another matching of the atoms could give far fewer broken and new bonds. Still whole: 0 of the 4 HF. New bonds among the surface's own atoms: 4 La–O.", "r²SCAN+rVV10": -2.32, "RPBE": -2.11, "rev-vdW-DF2": -2.15, "HSE06": -2.42}, {"member": "Cl", "note": "Back bonds broken in the cell: 23. Added atoms that lie beneath a neighbour, other than H on N, O or a halogen: 0. Atoms other than H, N, O, S and halogens that lie over 1.2 Å from the starting places that they best match: 9 La (up to 2.3 Å). With so many moved, another matching of the atoms could give far fewer broken and new bonds. Still whole: 0 of the 4 HCl. New bonds among the surface's own atoms: 10 La–O.", "r²SCAN+rVV10": -2.47, "RPBE": -2.05, "rev-vdW-DF2": -2.25, "HSE06": -2.54}, {"member": "Br", "note": "Back bonds broken in the cell: 23. Added atoms that lie beneath a neighbour, other than H on N, O or a halogen: 0. Atoms other than H, N, O, S and halogens that lie over 1.2 Å from the starting places that they best match: 9 La (up to 2.3 Å). With so many moved, another matching of the atoms could give far fewer broken and new bonds. Still whole: 0 of the 4 HBr. New bonds among the surface's own atoms: 10 La–O.", "r²SCAN+rVV10": -2.56, "RPBE": -2.07, "rev-vdW-DF2": -2.3, "HSE06": -2.6}], "agreement": {"margin": 0.03, "all methods": {"on_each_member's_sign": {"agree": 3, "disagree": 0}, "on_each_pair's_order": {"agree": 0, "disagree": 2, "too_close_to_tell": 1}}, "RPBE against r²SCAN+rVV10": {"on_each_member's_sign": {"agree": 3, "disagree": 0}, "on_each_pair's_order": {"agree": 0, "disagree": 2, "too_close_to_tell": 1}, "mean_difference": 0.373, "mean_absolute_difference_as_percent_of_the_mean_size": 15.2, "mean_absolute_difference_in_changes_between_members_as_percent_of_their_mean_size": 116.7}, "rev-vdW-DF2 against r²SCAN+rVV10": {"on_each_member's_sign": {"agree": 3, "disagree": 0}, "on_each_pair's_order": {"agree": 3, "disagree": 0}, "mean_difference": 0.217, "mean_absolute_difference_as_percent_of_the_mean_size": 8.8, "mean_absolute_difference_in_changes_between_members_as_percent_of_their_mean_size": 37.5}, "HSE06 against r²SCAN+rVV10": {"on_each_member's_sign": {"agree": 3, "disagree": 0}, "on_each_pair's_order": {"agree": 3, "disagree": 0}, "mean_difference": -0.07, "mean_absolute_difference_as_percent_of_the_mean_size": 2.9, "mean_absolute_difference_in_changes_between_members_as_percent_of_their_mean_size": 25.0}}}, {"quantity": "the rise of the vacuum level over the slab's inside, in eV", "methods_and_checks": ["r²SCAN+rVV10, on the lowest structures that a search on learned potentials and DFT's relaxations found. A mean or a change counts from the starting surface. RPBE, rev-vdW-DF2 and HSE06 are single points on the r²SCAN+rVV10 structures and lattice, and of those only rev-vdW-DF2 has dispersion. The cell keeps the untreated lattice, so a modified layer can be strained. Energies have no zero-point, thermal or spin–orbit terms, and none is a barrier. These values haven't been checked against measurements. A rebuilt layer's shift of levels depends on the structure that its search ended in, which all the methods share. In 76 such layers a second search moved it by a mean 22% (0.24 eV) in r²SCAN+rVV10, and by up to 2 eV, with a change of sign. It moved 78 plain overlayers' shifts by a mean 4%, and seven of those by 0.05 to 0.5 eV."], "members": [{"member": "F", "r²SCAN+rVV10": -1.27, "RPBE": -1.15, "rev-vdW-DF2": -1.24, "HSE06": -1.33}, {"member": "Cl", "r²SCAN+rVV10": -0.38, "RPBE": -0.25, "rev-vdW-DF2": -0.39, "HSE06": -0.46}, {"member": "Br", "r²SCAN+rVV10": -0.08, "RPBE": 0.04, "rev-vdW-DF2": -0.11, "HSE06": -0.15}], "agreement": {"margin": 0.03, "all methods": {"on_each_member's_sign": {"agree": 2, "disagree": 1}, "on_each_pair's_order": {"agree": 3, "disagree": 0}}, "RPBE against r²SCAN+rVV10": {"on_each_member's_sign": {"agree": 2, "disagree": 1}, "on_each_pair's_order": {"agree": 3, "disagree": 0}, "mean_difference": 0.123, "mean_absolute_difference_as_percent_of_the_mean_size": 21.4, "mean_absolute_difference_in_changes_between_members_as_percent_of_their_mean_size": 0.8}, "rev-vdW-DF2 against r²SCAN+rVV10": {"on_each_member's_sign": {"agree": 3, "disagree": 0}, "on_each_pair's_order": {"agree": 3, "disagree": 0}, "mean_difference": -0.00333, "mean_absolute_difference_as_percent_of_the_mean_size": 4.0, "mean_absolute_difference_in_changes_between_members_as_percent_of_their_mean_size": 5.0}, "HSE06 against r²SCAN+rVV10": {"on_each_member's_sign": {"agree": 3, "disagree": 0}, "on_each_pair's_order": {"agree": 3, "disagree": 0}, "mean_difference": -0.07, "mean_absolute_difference_as_percent_of_the_mean_size": 12.1, "mean_absolute_difference_in_changes_between_members_as_percent_of_their_mean_size": 1.7}}}, {"quantity": "the energy to take off LaX₃(g), in eV", "methods_and_checks": ["r²SCAN+rVV10. Each value is one local removal from the lowest structure that a search found, with ligands from within 5 Å. What stays behind was only relaxed, so a value is an upper bound, and can jump by several eV between members with the atom that was within reach and how well its hole heals. All the methods share those structures, so their agreement doesn't make such a jump a trend in etching. None has been checked against a measurement. RPBE, rev-vdW-DF2 and HSE06 are single points on the r²SCAN+rVV10 structures and lattice, and of those only rev-vdW-DF2 has dispersion. The cell keeps the untreated lattice, so a modified layer can be strained. Energies have no zero-point, thermal or spin–orbit terms, and none is a barrier."], "members": [{"member": "F", "note": "Bonds cut: 5 La–O and 10 La–F. It had 1 of its 3 ligands, and took 2 from other atoms. With the rest in its lowest known form it would be 7.64 eV in r²SCAN+rVV10.", "r²SCAN+rVV10": 8.93, "RPBE": 5.87, "rev-vdW-DF2": 8.09, "HSE06": 7.58}, {"member": "Cl", "note": "Bonds cut: 4 La–O and 8 La–Cl. It had 1 of its 3 ligands, and took 2 from other atoms.", "r²SCAN+rVV10": 8.39, "RPBE": 5.43, "rev-vdW-DF2": 7.69, "HSE06": 7.03}, {"member": "Br", "note": "Bonds cut: 4 La–O and 8 La–Br. It had 1 of its 3 ligands, and took 2 from other atoms. With the rest in its lowest known form it would be 8.12 eV in r²SCAN+rVV10.", "r²SCAN+rVV10": 8.39, "RPBE": 5.28, "rev-vdW-DF2": 7.67, "HSE06": 6.95}], "agreement": {"margin": 0.03, "all methods": {"on_each_member's_sign": {"agree": 3, "disagree": 0}, "on_each_pair's_order": {"agree": 2, "disagree": 0, "too_close_to_tell": 1}}, "RPBE against r²SCAN+rVV10": {"on_each_member's_sign": {"agree": 3, "disagree": 0}, "on_each_pair's_order": {"agree": 2, "disagree": 0, "too_close_to_tell": 1}, "mean_difference": -3.04, "mean_absolute_difference_as_percent_of_the_mean_size": 35.5, "mean_absolute_difference_in_changes_between_members_as_percent_of_their_mean_size": 27.8}, "rev-vdW-DF2 against r²SCAN+rVV10": {"on_each_member's_sign": {"agree": 3, "disagree": 0}, "on_each_pair's_order": {"agree": 2, "disagree": 0, "too_close_to_tell": 1}, "mean_difference": -0.753, "mean_absolute_difference_as_percent_of_the_mean_size": 8.8, "mean_absolute_difference_in_changes_between_members_as_percent_of_their_mean_size": 25.9}, "HSE06 against r²SCAN+rVV10": {"on_each_member's_sign": {"agree": 3, "disagree": 0}, "on_each_pair's_order": {"agree": 2, "disagree": 0, "too_close_to_tell": 1}, "mean_difference": -1.38, "mean_absolute_difference_as_percent_of_the_mean_size": 16.1, "mean_absolute_difference_in_changes_between_members_as_percent_of_their_mean_size": 16.7}}}, {"quantity": "the energy to take off H₂O(g), in eV", "methods_and_checks": ["r²SCAN+rVV10. Each value is one local removal from the lowest structure that a search found, with ligands from within 5 Å. What stays behind was only relaxed, so a value is an upper bound, and can jump by several eV between members with the atom that was within reach and how well its hole heals. All the methods share those structures, so their agreement doesn't make such a jump a trend in etching. None has been checked against a measurement. RPBE, rev-vdW-DF2 and HSE06 are single points on the r²SCAN+rVV10 structures and lattice, and of those only rev-vdW-DF2 has dispersion. The cell keeps the untreated lattice, so a modified layer can be strained. Energies have no zero-point, thermal or spin–orbit terms, and none is a barrier."], "members": [{"member": "F", "note": "Bonds cut: 3 La–O and 1 O–H. It had 1 of its 2 ligands, and took 1 from other atoms. With the rest in its lowest known form it would be 2.27 eV in r²SCAN+rVV10.", "r²SCAN+rVV10": 2.55, "RPBE": 1.85, "rev-vdW-DF2": 2.32, "HSE06": 2.24}, {"member": "Cl", "note": "Bonds cut: 3 La–O and 1 O–H. It had 1 of its 2 ligands, and took 1 from other atoms. With the rest in its lowest known form it would be 1.86 eV in r²SCAN+rVV10.", "r²SCAN+rVV10": 2.54, "RPBE": 1.71, "rev-vdW-DF2": 2.3, "HSE06": 2.2}, {"member": "Br", "note": "Bonds cut: 3 La–O and 1 O–H. It had 1 of its 2 ligands, and took 1 from other atoms.", "r²SCAN+rVV10": 2.58, "RPBE": 1.71, "rev-vdW-DF2": 2.33, "HSE06": 2.23}], "agreement": {"margin": 0.03, "all methods": {"on_each_member's_sign": {"agree": 3, "disagree": 0}, "on_each_pair's_order": {"agree": 0, "disagree": 0, "too_close_to_tell": 3}}, "RPBE against r²SCAN+rVV10": {"on_each_member's_sign": {"agree": 3, "disagree": 0}, "on_each_pair's_order": {"agree": 0, "disagree": 0, "too_close_to_tell": 3}, "mean_difference": -0.8, "mean_absolute_difference_as_percent_of_the_mean_size": 31.3, "mean_absolute_difference_in_changes_between_members_as_percent_of_their_mean_size": null}, "rev-vdW-DF2 against r²SCAN+rVV10": {"on_each_member's_sign": {"agree": 3, "disagree": 0}, "on_each_pair's_order": {"agree": 0, "disagree": 0, "too_close_to_tell": 3}, "mean_difference": -0.24, "mean_absolute_difference_as_percent_of_the_mean_size": 9.4, "mean_absolute_difference_in_changes_between_members_as_percent_of_their_mean_size": null}, "HSE06 against r²SCAN+rVV10": {"on_each_member's_sign": {"agree": 3, "disagree": 0}, "on_each_pair's_order": {"agree": 0, "disagree": 0, "too_close_to_tell": 3}, "mean_difference": -0.333, "mean_absolute_difference_as_percent_of_the_mean_size": 13.0, "mean_absolute_difference_in_changes_between_members_as_percent_of_their_mean_size": null}}}]}